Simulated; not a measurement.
{"formula": "Mn4GaGe3", "space_group": "R3", "property": "magnetic ground state among collinear orders", "method": {"name": "r²SCAN", "program": "dft", "known_error": "On metals of V to Ni other than oxides and halides in our tests, it told rightly whether a magnet has a net moment or is an antiferromagnet in 82 of 96, made strong magnets' net moments 14% too large on average, and gave moments to 13 of 22 that have no magnetic order. Its competing phases and elements may have used one too. Put on one zero, their energies agreed within 0.13 meV per atom in nine of ten, but about one magnetic run in fifty ended in another state."}, "notes": ["The moments are spins alone, and a site's is that within a sphere whose radius is about 0.4 of its atom's shortest bond.", "A label such as Mn1 counts that element's sites, in the structure's order.", "r²SCAN can give a metal moments that are too large, or that the real one lacks, and can choose the wrong order.", "r²SCAN's large moments on Mn made several metals' volumes over 5% too large in our tests."], "caution": "Some of these results are doubtful; see the notes after them.", "structure": {"cell": {"a": 6.872, "c": 8.487}, "sites": [["Mn", "3a", 0, 0, 0], ["Mn", "9b", 0.0182, 0.2605, 0.4737], ["Ga", "3a", 0, 0, 0.6994], ["Ge", "9b", 0.0978, 0.7081, 0.9062]], "relaxed_in": "r²SCAN", "starting_structure": "a guess, made by putting other elements into another crystal's structure, and relaxing or resizing it with learned potentials"}, "values": {"magnetic_order": "antiferromagnetic", "kind_of_order_is_decided_in_this_method": true, "net_moment_μB_per_formula_unit": 0.0, "site_moments_μB": {"Mn1": [3.16, -3.16], "Mn2": [3.31, -3.31, 3.27, -3.27, 3.14, -3.14], "Ga": [0.06, -0.06], "Ge": [0.08, -0.08, 0.0]}, "list_of_orders": [{"order": "parallel spins", "energy_meV_per_magnetic_atom": 0}, {"order": "the ground state's order (spins opposed in 2/3 of the Mn2–Mn2 pairs at 2.90 Å, 1/3 of the Mn1–Mn2 pairs at 2.91 Å and none of the Mn2–Mn2 pairs at 2.98 Å)", "energy_meV_per_magnetic_atom": 12.3}, {"order": "spins opposed in none of the Mn2–Mn2 pairs at 2.90 Å, 2/3 of the Mn1–Mn2 pairs at 2.91 Å and 1/3 of the Mn2–Mn2 pairs at 2.98 Å", "energy_meV_per_magnetic_atom": 13.9}]}, "ground_state": {"method": "r²SCAN", "program": "dft", "energy_above_hull_meV_per_atom": 90}, "notes_on_the_results": {"notes": ["By their coarse meshes of k-points, the list's energies can be several meV off.", "Spins are opposed in 1/3 of the Mn1–Mn2 pairs at 2.95 Å and in 1/3 of the Mn2–Mn2 pairs at 3.00 Å.", "This is the lowest state found from 13 collinear starts. The list's distances and energies, per Mn, are from rougher runs with fewer k-points, on the structure relaxed from parallel spins. With the two compared states relaxed and with the full k-points, this state lies 13.9 meV per Mn below parallel spins. The list leaves out further states, from +22 up.", "In its magnetic order, a distortion strains the crystal by up to 1.5% and shifts atoms by up to 0.05 Å, which is averaged out in the structure that is given."]}}